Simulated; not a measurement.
{"property": "nucleation of a metal on a surface: a small cluster, flat against heaped", "metal": "W", "atoms": 5, "substrate": "TiN(111), with a full layer of O in the places of the next N, and H on one O in three", "series": ["W clusters on TiN(111), with a full layer of O in the places of the next N, and H on one O in three, by the number of atoms", "Clusters of 5 atoms on TiN(111), with a full layer of O in the places of the next N, and H on one O in three, by the metal", "Clusters of 5 W atoms, by the substrate"], "slab": "The slab was cut from the bulk crystal, with 7 atomic layers, of which 4 are Ti. The lowest 3 are held at the bulk's places. A held layer of O covers its back. Its cell has 112 atoms. The full, ordered layer is an idealised ending.", "method": "Plane-wave PAW DFT, with a dipole correction, a 3×3 k-mesh and 0.15 eV of Gaussian smearing, from which the energies are extrapolated to none. r²SCAN+rVV10 (cutoff 570 eV) chose the structures. RPBE (510 eV) and PBEsol (510 eV) relaxed those again wherever they give a value, with no wider search. All are on r²SCAN+rVV10's lattice. In the DFT code each final energy had a search for lower electronic states with collinear spins, which doesn't try every magnetic order. There is no spin–orbit, zero-point or thermal term, and no vibrations were calculated. The free atom is in each method's lowest state, which needn't be the real atom's.", "search": "The learned potentials PET-MAD-S v1.6.0 and PET-OMat-S v1.0.0 (with D3) and a third one relaxed 486 random, grown and altered starts, and any that split or came within 4.3 Å of its periodic image was dropped. r²SCAN+rVV10 at 450 eV on a 2×2 k-mesh shifted off Γ began to relax 20 of their low structures, and went on with 6, of which 4 had the full settings. A potential also chose some of the relaxations' steps, but every structure here ends on DFT's own forces (at most 0.06 eV/Å, or 0.08 in the other relaxed methods).", "definitions": "A cluster is heaped if an atom sits on top of others, or stands over 1.2 Å above one and clearly further from the slab, so an upright one counts. Any other is called flat, and can be tilted, puckered or even three-dimensional. Either may be a saddle. One under which a bond of the slab has parted counts apart, as reacted. Reactions, alloying and defects weren't searched for. But for their difference, the energies are of the lower of flat and heaped, and a positive binding is a gain.", "known_errors": "This method missed our own marks against measurements. In r²SCAN+rVV10, dimers' binding on metals had a median error of 47% (0.09 eV; always guessing the measured median gives 34%), too strong in 6 of 14, with the right sign in 10 of 11 changes over 0.1 eV. Lone atoms' binding, nearly all on metals, had a median error of 26% (0.53 eV; always guessing the measured median gives 15%), too strong in 21 of 26, with the right sign in 48 of 62 changes over 0.1 eV. Whether the flat cluster of six is the lower gave the observed wetting in 50 of 59 pairs, and wrongly said 'wets' in 9 and 'does not wet' in 0, while guessing that metals alone are wetted gets 50. No nitride, silica or passivated face was among these. A search of twice the effort from another seed, on 25 random pairs of this sort, ended over 0.1 eV lower for 8 of 129 structures and as much higher for 1 (by at most 1.2 eV, or 11% of that one's binding against free atoms). It found 6 forms that the first hadn't, and missed 3. With a denser mesh (and a metal one layer thicker) or a wider sheet, the binding per atom of 12 clusters of four against free atoms moved by at most 0.09 eV (2%). Heaped less flat moved by at most 0.11 eV (10% of its mean size), but for one case whose new search missed the lowest heap, by 2.0 eV.", "doubts": ["Some of these results are doubtful; see the notes after them."], "note": "Its flat form's atoms differ in height by 1.2 Å, so that form isn't a level layer.", "energies_eV": {"heaped less flat, for the whole cluster (positive if flat is lower)": {"r²SCAN+rVV10": -1.46, "RPBE": -1.91, "PBEsol": -1.84}, "binding per atom, against lone adatoms": {"r²SCAN+rVV10": 2.31, "PBEsol": 2.07}, "binding of the last atom, against a lone adatom": {"r²SCAN+rVV10": 4.08, "PBEsol": 4.03}, "energy per atom over the bulk metal": {"r²SCAN+rVV10": 3.52, "RPBE": 3.16, "PBEsol": 3.42}, "binding per atom, against free atoms": {"r²SCAN+rVV10": 4.83, "RPBE": 4.49, "PBEsol": 5.72}, "binding against two clusters, of 3 and 2 atoms": {"r²SCAN+rVV10": 5.75, "RPBE": 5.6, "PBEsol": 6.26}}, "agreement_on_the_sign": {"heaped less flat, for the whole cluster (positive if flat is lower)": "all 3 methods agree", "binding per atom, against lone adatoms": "all 2 methods agree"}, "reacted_over_the_lowest_intact_in_r²SCAN+rVV10_eV": -2.44, "structures_in_r²SCAN+rVV10": {"surface_cell_ang": [[10.35, 0.0], [-5.17, 8.96]], "flat": {"shape": "three-dimensional", "raised_atoms": 0, "distances_between_neighbours_ang": [2.33, 2.34, 2.37, 2.38, 2.41, 2.74, 2.75], "each_atom's_nearest_in_the_slab_ang": ["O 1.97", "O 1.98", "H 2.24", "O 2.05", "O 2.06"], "heights_over_the_clean_slab's_highest_atom_but_H_ang": [1.91, 1.92, 3.11, 1.96, 1.97], "largest_move_of_a_slab_atom_but_H_ang": 0.22, "bader_charge_e": 1.75, "atoms'_Hirshfeld_moments_muB": [0.9, -0.7, 0.2, 1.2, -1.0], "moment_of_the_cell_muB": 0.5, "work_function_eV": 3.88, "binding_within_the_cluster_lifted_off_and_frozen_eV": 16.33, "binding_of_that_frozen_cluster_to_the_slab_eV": 6.35, "distance_to_its_periodic_image_ang": 6.4, "atoms_from_its_middle_ang": ["W -0.39 -1.73 -0.26", "W 1.69 -0.51 -0.25", "W -0.43 0.74 0.93", "W 1.37 1.80 -0.21", "W -2.23 -0.30 -0.20"], "nearest_slab_atoms_ang": ["O -0.50 -2.23 -2.17", "O 2.18 -0.67 -2.16", "O 2.02 2.34 -2.08", "O -3.03 -0.58 -2.08", "H -0.58 1.02 -1.29", "O -0.52 0.91 -2.32", "Ti 0.40 -0.68 -3.34", "Ti 0.38 2.43 -3.37", "Ti -2.29 0.88 -3.37", "H 2.16 -3.75 -1.20"]}, "heaped": {"shape": "three-dimensional", "raised_atoms": 2, "distances_between_neighbours_ang": [2.35, 2.37, 2.4, 2.41, 2.46, 2.47, 2.49, 2.84, 2.88], "each_atom's_nearest_in_the_slab_ang": ["H 3.77", "O 2.13, O 2.39", "O 2.19, O 2.37, H 2.47", "H 2.45", "O 2.07"], "heights_over_the_clean_slab's_highest_atom_but_H_ang": [3.72, 1.61, 1.69, 3.3, 2.0], "largest_move_of_a_slab_atom_but_H_ang": 0.28, "bader_charge_e": 1.59, "atoms'_Hirshfeld_moments_muB": [-0.2, -0.3, 0.0, -0.2, 0.7], "moment_of_the_cell_muB": 0.1, "work_function_eV": 3.4, "binding_within_the_cluster_lifted_off_and_frozen_eV": 19.08, "binding_of_that_frozen_cluster_to_the_slab_eV": 5.06, "distance_to_its_periodic_image_ang": 7.5, "atoms_from_its_middle_ang": ["W 0.58 -0.62 1.26", "W -0.17 -1.65 -0.85", "W 1.27 0.34 -0.77", "W -0.12 1.64 0.83", "W -1.55 0.27 -0.47"], "nearest_slab_atoms_ang": ["O -2.32 0.84 -2.31", "O 0.30 -0.67 -2.68", "O 2.68 0.81 -2.38", "O 0.13 -3.43 -2.40", "H 0.03 2.35 -1.51", "H -2.58 -2.17 -1.49", "O -2.44 -2.16 -2.46", "O 0.19 2.38 -2.51", "H 2.67 -2.10 -1.51", "Ti 1.10 0.86 -3.73", "Ti 1.05 -2.18 -3.72", "Ti -1.54 -0.58 -3.66", "O 2.78 -2.13 -2.48"]}, "reacted": {"shape": "three-dimensional", "distances_between_neighbours_ang": [2.42, 2.42, 2.43, 2.49, 2.51, 2.65, 2.67, 2.7], "each_atom's_nearest_in_the_slab_ang": ["O 2.05, O 2.07", "O 1.93, O 2.04", "O 2.17, O 2.23", "O 3.75", "O 1.96"], "heights_over_the_clean_slab's_highest_atom_but_H_ang": [1.07, 1.79, 1.06, 3.03, 1.75], "slab_bonds_parted": {"O–Ti": 3}, "largest_move_of_a_slab_atom_but_H_ang": 4.64, "bader_charge_e": 2.09, "atoms'_Hirshfeld_moments_muB": [0.1, 0.0, 0.0, 0.0, 0.4], "moment_of_the_cell_muB": 0.5, "work_function_eV": 3.44, "distance_to_its_periodic_image_ang": 6.8, "atoms_from_its_middle_ang": ["W 1.84 -0.39 -0.67", "W 0.30 1.71 0.05", "W -0.59 -1.49 -0.68", "W 0.28 -0.38 1.29", "W -1.83 0.56 0.01"], "nearest_slab_atoms_ang": ["O 0.94 3.29 0.93", "O -2.60 1.14 -1.70", "O 0.10 2.59 -1.78", "O 2.77 -1.89 -1.72", "O 2.83 1.10 -1.73", "O 0.00 -3.30 -1.72", "O -2.48 -1.95 -1.76", "H 0.48 3.79 1.61", "Ti 0.97 1.02 -2.80", "Ti -1.66 -0.39 -2.92", "Ti 0.97 -1.85 -2.88", "Ti 3.52 -0.40 -2.94", "Ti -1.63 -3.37 -2.93", "H 2.55 4.08 -0.76"]}}, "lone_adatom": {"binding_against_the_free_atom_eV": {"r²SCAN+rVV10": 2.52, "PBEsol": 3.66}, "in_r²SCAN+rVV10": {"each_atom's_nearest_in_the_slab_ang": ["O 1.95, O 1.96, O 2.03"], "heights_over_the_clean_slab's_highest_atom_but_H_ang": [0.76], "largest_move_of_a_slab_atom_but_H_ang": 0.82, "bader_charge_e": 1.04, "atoms'_Hirshfeld_moments_muB": [0.5], "moment_of_the_cell_muB": 0.6, "work_function_eV": 3.23}}, "free_atom's_unpaired_electrons": {"r²SCAN+rVV10": 6.0, "RPBE": 6.0, "PBEsol": 6.0}, "bulk_metal_cohesive_energy_eV": {"r²SCAN+rVV10": 8.35, "RPBE": 7.66, "PBEsol": 9.14}, "clean_slab_in_r²SCAN+rVV10": {"work_function_eV": 3.55}, "other_runs": "Those of the lone adatom, the clean slab and the other references are in this pair's record of two atoms, and each smaller cluster's in its own.", "notes_on_the_results": {"doubts": ["With 1, 2, 3, 4 and 5 W a reacted structure lies lower in r²SCAN+rVV10, so the intact ones that the energies use are only metastable."]}, "run_times": ["relaxations with a learned potential, and not DFT, 4 runs (117 atoms): 4 to 33 s each on one shared H100.", "search for a cluster's structures on the learned potential PET-MAD-S v1.6.0 (117 atoms): 794 s on 8 vCPUs (Intel Xeon).", "search for a cluster's structures on the learned potential PET-OMat-S v1.0.0 (117 atoms): 572 s on 8 vCPUs (Intel Xeon).", "r²SCAN+rVV10 points of a first look at a cluster, in the DFT code, 7 runs (117 atoms): 114 to 499 s each on 16 vCPUs (AMD EPYC, Intel Xeon, Intel Xeon 6975P-C).", "r²SCAN+rVV10 points of a first look at a cluster (first steps chosen on PET-OMat-S v1.0.0, corrected to them), in the DFT code, 9 runs (117 atoms): 221 to 721 s each on 16 vCPUs (AMD EPYC, Intel Xeon, Intel Xeon 6975P-C, Intel Xeon Platinum 8488C).", "r²SCAN+rVV10 points of a first look at a cluster (first steps chosen on PET-MAD-S v1.6.0, corrected to them), in the DFT code, 4 runs (117 atoms): 301 to 584 s each on 16 vCPUs (AMD EPYC, Intel Xeon, Intel Xeon 6975P-C).", "r²SCAN+rVV10 points that relax a cluster (first steps chosen on PET-MAD-S v1.6.0, corrected to them), in the DFT code, 3 runs (117 atoms): 203 to 859 s each on 16 vCPUs (AMD EPYC, AMD EPYC 9755, Intel Xeon).", "r²SCAN+rVV10 points that relax a cluster, with the search for lower states (first steps chosen on PET-MAD-S v1.6.0, corrected to them), in the DFT code, 2 runs (117 atoms): 2,155 to 3,640 s each on 32 vCPUs (AMD EPYC 9755).", "r²SCAN+rVV10 points that relax a cluster, with the search for lower states, in the DFT code, 2 runs (117 atoms): 870 to 1,448 s each on 32 vCPUs (AMD EPYC 9755, Intel Xeon).", "RPBE points that relax a cluster, with the search for lower states (first steps chosen on PET-MAD-S v1.6.0, corrected to them), in the DFT code (117 atoms): 779 s on 32 vCPUs (Intel Xeon).", "PBEsol points that relax a cluster, with the search for lower states (first steps chosen on PET-MAD-S v1.6.0, corrected to them), in the DFT code (117 atoms): 962 s on 32 vCPUs (AMD EPYC 9755).", "r²SCAN+rVV10 single points of a cluster lifted off its slab, with the search for lower states, in the DFT code, 2 runs (5 atoms): 541 to 667 s each on 8 vCPUs (AMD EPYC 9755).", "RPBE points that relax a cluster, with the search for lower states, in the DFT code (117 atoms): 1,612 s on 32 vCPUs (AMD EPYC 9755).", "PBEsol points that relax a cluster, with the search for lower states, in the DFT code (117 atoms): 518 s on 32 vCPUs (Intel Xeon)."]}